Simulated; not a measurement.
{"material": "R-3m RbDyO₂(10-14) on Pca2₁ HfO₂(110)", "family": "junctions of semiconductors and insulators", "design": {"substrate": "HfO2 Pca2_1", "film": "RbDyO2", "fit": 1}, "method": "One abrupt interface between two stoichiometric slabs in vacuum, at 0 K, with the film strained to the substrate. Indices are on the axes of each space group's standard setting. Each crystal was relaxed beforehand in r²SCAN+rVV10 in VASP. The learned potential PET-MAD ranked its faces and endings, and with D3 chose the arrangement, and but for magnetic metals and some other magnets set the film's thinning and inner displacements and each slab's far face, which DFT holds as they are. r²SCAN+rVV10 in our DFT code (PAW, 480 eV, dipole correction) relaxed up to 6 Å on each side of the interface, and the same atoms of each slab alone, for up to three pairs of endings. The values are those of the pair with the highest work of separation less the cost of its two cuts, which is the potential's less what the bare slabs gain in DFT. Band edges are those of the unstrained bulk crystals in HSE06, plus any spin–orbit shift from r²SCAN in VASP, lined up by the atoms' potentials in each slab's middle, and followed to the interface along any field there.", "check_against_measurements": {"summary": "The valence offsets were compared with published measurements on 103 pairs, whatever face was measured, and the conduction offsets on 40, many of them derived from measured gaps. They were 0.91 and 0.93 eV off (root mean square). Half of the valence offsets were within 0.38 eV, but 19 missed by over 1 eV, and the worst by 3.9 eV. Sorted afterwards, those with a face that is said to be made neutral by a partly filled plane, or with a warning of a field, did no better than predicting no change, and those with a gap of over 6 eV were about 1.2 eV off. The work and the dipole are unchecked. About a fifth of the library was added after this comparison: most of its magnets, ordered alloys and semimetals, every crystal of over 24 atoms, and those with Pr, Nd or a noble gas.", "properties": {"valence offset": {"bar": "missed, with a mean error in a change of 0.92 eV, against a bar of 0.35 and 1.76 for predicting no change", "least_change_taken_as_resolved": "0.95 eV"}, "conduction offset": {"bar": "missed, with a mean error in a change of 0.70 eV, against a bar of 0.35 and 1.42 for predicting no change", "least_change_taken_as_resolved": "0.95 eV"}}}, "known_limit": "Where our DFT code holds a lanthanide's 4f shell in the core, it uses pslibrary's PAW files with an added f projector. That projector was set by agreement with VASP, so a repeat in VASP isn't wholly independent.", "warnings": ["The 4f electrons of Dy are held in the core, as for a trivalent atom, by pslibrary's PAW files with an added f projector that was set by agreement with VASP.", "Nothing tests how far the two crystals would react in time, or whether this interface could be grown. Other faces, endings or oxygen contents can give very different values."], "substrate": {"formula": "HfO2", "space_group": "Pca2_1", "lattice_lengths_A": [5.223, 5.015, 5.037], "face": "(110)", "cells_in_the_ending": 1, "outer_planes_before_relaxing": "HfO₃, Hf at 0.4 Å, O at 0.9 Å, O at 1.3 Å", "on_the_relaxed_bare_face": "each element's outermost atom lies at a depth of 0.0 Å for O and 0.4 Å for Hf", "hse06_gap_eV": 6.04, "r2scan_rvv10_gap_without_spin_orbit_coupling_eV": 4.95, "spin_orbit_coupling_included": true, "bare_ionisation_energy_eV": 7.11, "bare_electron_affinity_eV": 1.07}, "film": {"formula": "RbDyO2", "space_group": "R-3m", "lattice_lengths_A": [3.466, 3.466, 19.428], "face": "(10-14)", "cells_in_the_ending": 1, "outer_planes_before_relaxing": "RbDyO, O at 0.5 Å, RbDyO at 2.7 Å", "on_the_relaxed_bare_face": "each element's outermost atom lies at a depth of 0.0 Å for Rb, 0.4 Å for O and 0.7 Å for Dy", "note": "The lattice lengths are the unstrained crystal's, and the bare levels the strained film's.", "hse06_gap_eV": 5.04, "r2scan_rvv10_gap_without_spin_orbit_coupling_eV": 4.04, "spin_orbit_coupling_included": true, "bare_ionisation_energy_eV": 4.04, "bare_electron_affinity_eV": -0.99}, "fit": "3 cells of RbDyO₂(10-14) on 2 of HfO₂(110), with [20-2-1] along [1-10], in 72.9 Å² and 216 atoms; the film is strained by −3.1% and −4.9% in the plane and +3.1% along its normal", "values": {"valence_offset_eV": 0.91, "conduction_offset_eV": -0.09, "work_of_separation_J_per_m2": 1.77, "shortest_distance_across_A": 2.02, "interface_dipole_eV": -2.15, "alignment": "between types I and II, as the two conduction edges are nearly level"}, "standard_errors": {}, "definitions": {"valence_offset_eV": "The film's valence edge less the substrate's.", "conduction_offset_eV": "The film's conduction edge less the substrate's.", "work_of_separation_J_per_m2": "The energy to part the interface into two relaxed slabs, with the film still strained.", "shortest_distance_across_A": "The shortest distance between an atom of the substrate and one of the film.", "interface_dipole_eV": "How far joining raises the film's levels against the substrate's, from where a common vacuum level puts them."}, "search": ["the learned potential PET-MAD, with D3's dispersion, relaxed 32 placings of 2 pairs of endings, and has a work of separation of 1.80 J/m² for this one", "HfO₂ ends, before relaxing and in one cell of its face, in HfO₃, Hf at 0.4 Å, O at 0.9 Å, O at 1.3 Å", "RbDyO₂ ends, before relaxing and in one cell of its face, in RbDyO, O at 0.5 Å, RbDyO at 2.7 Å", "the potential has no spin, and was given Y in place of Dy"], "other_endings": ["in the same DFT with HfO₂ ending in O, Hf₂O at 0.6 Å, O₂ at 0.9 Å, HfO₃ at 2.4 Å, which ranks 0.39 J/m² behind: valence offset +1.21 eV, conduction offset +0.21 eV, dipole −1.93 eV and work of separation 1.51 J/m², with a bare ionisation energy of 7.18 eV for HfO₂ and O–Hf nearest across (its joined cell's furthest atom, of Hf, moved 0.59 Å)"], "bonding": "shortest distance across 2.02 Å (O–Hf, the film's atom first); contacts within 1.17 times their covalent radii and 0.7 Å of both atoms' shortest: O–Hf 2.7 per nm² at 2.02–2.03 Å, Dy–O 5.5 per nm² at 2.37–2.54 Å, Rb–O 6.9 per nm² at 2.55–3.30 Å, Rb–Hf 1.4 per nm² at 3.38 Å", "structure": {"cell_A": [[0.0, 7.24, 0.0], [-10.074, 0.0, 0.0], [0.0, 0.0, 51.2]], "symbols": "O O O Hf Hf O O Hf Hf O O O O O O Hf Hf O O Hf Hf O O O O O O Hf Hf O O Hf Hf O O O O O O Hf Hf O O Hf Hf O O O O O O Hf Hf O O Hf Hf O O O O O O Hf Hf O O Hf Hf O O O O O O Hf Hf O O Hf Hf O O O O O O Hf Hf O O Hf Hf O O O O O O Hf Hf O O Hf Hf O O O O O O Hf Hf O O Hf Hf O O O O Rb Dy O O Rb Dy O O Rb Dy O O Rb Dy O O Rb Dy O O Rb Dy O O Rb Dy O O Rb Dy O O Rb Dy O O Rb Dy O O Rb Dy O O Rb Dy O O Rb Dy O O Rb Dy O O Rb Dy O O Rb Dy O O Rb Dy O O Rb Dy O O Rb Dy O O Rb Dy O O Rb Dy O O Rb Dy O O Rb Dy O O Rb Dy O", "substrate_atoms": 120, "positions_from_the_learned_potential_A": [[-3.82, 3.31, 6.52], [-1.64, 0.47, 6.56], [-1.22, 3.24, 6.7], [-5.0, 4.9, 6.97], [-5.1, 1.58, 7.0], [-4.19, 6.81, 7.05], [-1.77, 5.32, 7.86], [-2.51, 3.36, 8.28], [-2.5, 7.16, 8.3], [-3.76, 1.67, 8.63], [-4.29, 4.51, 8.73], [-1.22, 1.63, 8.73], [-3.78, 6.79, 10.1], [-1.81, 3.94, 10.15], [-1.26, 6.7, 10.24], [-5.02, 1.24, 10.41], [-5.06, 5.04, 10.56], [-4.33, 3.07, 11.01], [-1.82, 1.58, 11.45], [-2.52, 6.87, 11.96], [-2.52, 3.38, 12.09], [-3.78, 5.2, 12.23], [-4.34, 0.69, 12.31], [-1.26, 5.09, 12.34], [-3.78, 3.04, 13.75], [-1.82, 0.19, 13.78], [-1.26, 2.92, 13.86], [-5.03, 4.74, 14.0], [-5.03, 1.25, 14.13], [-4.34, 6.54, 14.64], [-1.82, 5.05, 15.07], [-2.52, 3.11, 15.58], [-2.52, 6.85, 15.7], [-3.78, 1.43, 15.85], [-4.34, 4.16, 15.92], [-1.26, 1.32, 15.96], [-3.78, 6.51, 17.37], [-1.82, 3.67, 17.4], [-1.26, 6.39, 17.48], [-5.03, 0.98, 17.62], [-5.03, 4.72, 17.75], [-4.35, 2.78, 18.24], [-1.82, 1.28, 18.7], [-2.55, 6.58, 19.18], [-2.53, 3.11, 19.27], [-3.79, 4.89, 19.49], [-4.38, 0.38, 19.6], [-1.28, 4.83, 19.59], [-3.77, 2.67, 20.97], [-1.8, 7.12, 21.01], [-1.27, 2.7, 20.99], [-5.04, 4.44, 21.4], [-5.07, 0.88, 21.49], [-4.26, 6.23, 21.96], [-1.7, 4.7, 22.62], [-2.6, 2.77, 22.64], [-2.43, 6.65, 22.9], [-3.74, 1.08, 23.16], [-4.23, 3.8, 23.17], [-1.26, 1.22, 23.12], [-8.86, 3.31, 6.52], [-6.67, 0.47, 6.56], [-6.25, 3.24, 6.7], [-10.04, 4.9, 6.97], [-0.06, 1.58, 7.0], [-9.23, 6.81, 7.05], [-6.81, 5.32, 7.86], [-7.55, 3.36, 8.28], [-7.53, 7.16, 8.3], [-8.8, 1.67, 8.63], [-9.32, 4.51, 8.73], [-6.26, 1.63, 8.73], [-8.82, 6.79, 10.1], [-6.85, 3.94, 10.15], [-6.3, 6.7, 10.24], [-10.05, 1.24, 10.41], [-0.02, 5.04, 10.56], [-9.37, 3.07, 11.01], [-6.86, 1.58, 11.45], [-7.55, 6.87, 11.96], [-7.55, 3.38, 12.09], [-8.81, 5.2, 12.23], [-9.38, 0.69, 12.31], [-6.29, 5.09, 12.34], [-8.81, 3.04, 13.75], [-6.86, 0.19, 13.78], [-6.29, 2.92, 13.86], [-10.07, 4.74, 14.0], [-10.07, 1.25, 14.13], [-9.38, 6.54, 14.64], [-6.86, 5.05, 15.07], [-7.55, 3.11, 15.58], [-7.55, 6.85, 15.7], [-8.81, 1.43, 15.85], [-9.38, 4.16, 15.92], [-6.29, 1.32, 15.96], [-8.81, 6.51, 17.37], [-6.86, 3.67, 17.4], [-6.29, 6.39, 17.48], [-10.07, 0.98, 17.62], [-10.07, 4.72, 17.75], [-9.37, 2.78, 18.24], [-6.85, 1.28, 18.7], [-7.54, 6.57, 19.19], [-7.53, 3.1, 19.28], [-8.82, 4.91, 19.49], [-9.35, 0.39, 19.53], [-6.3, 4.79, 19.62], [-8.81, 2.72, 20.91], [-6.84, 7.08, 21.06], [-6.29, 2.63, 21.08], [-0.0, 4.44, 21.29], [-0.05, 1.0, 21.31], [-9.48, 6.29, 21.88], [-6.74, 4.75, 22.61], [-7.64, 2.75, 22.63], [-7.76, 6.58, 22.91], [-8.89, 1.18, 22.95], [-9.17, 3.95, 23.07], [-6.45, 1.06, 23.3], [-3.42, 5.25, 44.23], [-1.74, 0.21, 44.68], [-1.74, 3.86, 43.88], [-3.42, 2.31, 43.72], [-1.74, 3.8, 41.7], [-3.42, 6.02, 41.48], [-3.42, 2.29, 41.39], [-1.74, 0.88, 41.01], [-3.42, 2.39, 39.05], [-1.74, 4.53, 38.73], [-1.74, 0.91, 38.73], [-3.42, 6.68, 38.42], [-1.74, 0.89, 36.42], [-3.42, 3.03, 36.1], [-3.42, 6.65, 36.1], [-1.74, 5.18, 35.79], [-3.42, 6.63, 33.78], [-1.74, 1.53, 33.47], [-1.74, 5.15, 33.47], [-3.42, 3.68, 33.16], [-1.74, 5.13, 31.15], [-3.42, 0.03, 30.84], [-3.42, 3.65, 30.84], [-1.74, 2.17, 30.53], [-3.4, 3.7, 28.56], [-1.71, 5.86, 28.1], [-1.71, 2.24, 28.13], [-3.37, 0.78, 27.88], [-1.76, 2.32, 25.79], [-0.12, 4.56, 25.3], [-0.07, 1.03, 25.16], [-1.92, 6.63, 24.87], [-6.78, 5.25, 44.23], [-5.1, 0.21, 44.68], [-5.1, 3.86, 43.88], [-6.78, 2.31, 43.72], [-5.1, 3.8, 41.7], [-6.78, 6.02, 41.48], [-6.78, 2.29, 41.39], [-5.1, 0.88, 41.01], [-6.78, 2.39, 39.05], [-5.1, 4.53, 38.73], [-5.1, 0.91, 38.73], [-6.78, 6.68, 38.42], [-5.1, 0.89, 36.42], [-6.78, 3.03, 36.1], [-6.78, 6.65, 36.1], [-5.1, 5.18, 35.79], [-6.78, 6.63, 33.78], [-5.1, 1.53, 33.47], [-5.1, 5.15, 33.47], [-6.78, 3.68, 33.16], [-5.1, 5.13, 31.15], [-6.78, 0.03, 30.84], [-6.78, 3.65, 30.84], [-5.1, 2.17, 30.53], [-6.79, 3.7, 28.55], [-5.1, 5.86, 28.27], [-5.1, 2.24, 28.26], [-6.83, 0.78, 27.92], [-5.11, 2.29, 26.04], [-3.48, 4.46, 25.63], [-3.53, 0.86, 25.62], [-5.1, 6.62, 25.68], [-0.06, 5.25, 44.23], [-8.45, 0.21, 44.68], [-8.46, 3.86, 43.88], [-0.06, 2.31, 43.72], [-8.46, 3.8, 41.7], [-0.06, 6.02, 41.48], [-0.06, 2.29, 41.39], [-8.46, 0.88, 41.01], [-0.06, 2.39, 39.05], [-8.46, 4.53, 38.73], [-8.46, 0.91, 38.73], [-0.06, 6.68, 38.42], [-8.46, 0.89, 36.42], [-0.06, 3.03, 36.1], [-0.06, 6.65, 36.1], [-8.46, 5.18, 35.79], [-0.06, 6.63, 33.78], [-8.46, 1.53, 33.47], [-8.46, 5.15, 33.47], [-0.06, 3.68, 33.16], [-8.46, 5.13, 31.15], [-0.06, 0.03, 30.84], [-0.06, 3.65, 30.84], [-8.46, 2.17, 30.53], [-0.06, 3.71, 28.54], [-8.46, 5.82, 28.01], [-8.48, 2.25, 28.12], [-0.06, 0.77, 27.57], [-8.43, 2.3, 25.79], [-6.61, 4.39, 25.39], [-6.7, 0.82, 25.65], [-8.3, 6.59, 24.86]], "relaxed_positions_A": [[-3.82, 3.31, 6.52], [-1.64, 0.47, 6.56], [-1.22, 3.24, 6.7], [-5.0, 4.9, 6.97], [-5.1, 1.58, 7.0], [-4.19, 6.81, 7.05], [-1.77, 5.32, 7.86], [-2.51, 3.36, 8.28], [-2.5, 7.16, 8.3], [-3.76, 1.67, 8.63], [-4.29, 4.51, 8.73], [-1.22, 1.63, 8.73], [-3.78, 6.79, 10.1], [-1.81, 3.94, 10.15], [-1.26, 6.7, 10.24], [-5.02, 1.24, 10.41], [-5.06, 5.04, 10.56], [-4.33, 3.07, 11.01], [-1.82, 1.58, 11.45], [-2.52, 6.87, 11.96], [-2.52, 3.38, 12.09], [-3.78, 5.2, 12.23], [-4.34, 0.69, 12.31], [-1.26, 5.09, 12.34], [-3.78, 3.04, 13.75], [-1.82, 0.19, 13.78], [-1.26, 2.92, 13.86], [-5.03, 4.74, 14.0], [-5.03, 1.25, 14.13], [-4.34, 6.54, 14.64], [-1.82, 5.05, 15.07], [-2.52, 3.11, 15.58], [-2.52, 6.85, 15.7], [-3.78, 1.43, 15.85], [-4.34, 4.16, 15.92], [-1.26, 1.32, 15.96], [-3.78, 6.51, 17.37], [-1.82, 3.67, 17.4], [-1.26, 6.39, 17.48], [-5.03, 0.98, 17.62], [-5.03, 4.72, 17.75], [-4.35, 2.78, 18.24], [-1.84, 1.28, 18.68], [-2.55, 6.57, 19.18], [-2.53, 3.11, 19.28], [-3.79, 4.89, 19.48], [-4.39, 0.38, 19.59], [-1.28, 4.83, 19.59], [-3.77, 2.67, 20.97], [-1.81, 7.12, 21.0], [-1.27, 2.69, 20.98], [-5.04, 4.43, 21.41], [-5.07, 0.89, 21.5], [-4.27, 6.23, 21.95], [-1.72, 4.69, 22.58], [-2.59, 2.76, 22.65], [-2.43, 6.64, 22.89], [-3.74, 1.08, 23.15], [-4.24, 3.79, 23.16], [-1.26, 1.19, 23.1], [-8.86, 3.31, 6.52], [-6.67, 0.47, 6.56], [-6.25, 3.24, 6.7], [-10.04, 4.9, 6.97], [-0.06, 1.58, 7.0], [-9.23, 6.81, 7.05], [-6.81, 5.32, 7.86], [-7.55, 3.36, 8.28], [-7.53, 7.16, 8.3], [-8.8, 1.67, 8.63], [-9.32, 4.51, 8.73], [-6.26, 1.63, 8.73], [-8.82, 6.79, 10.1], [-6.85, 3.94, 10.15], [-6.3, 6.7, 10.24], [-10.05, 1.24, 10.41], [-0.02, 5.04, 10.56], [-9.37, 3.07, 11.01], [-6.86, 1.58, 11.45], [-7.55, 6.87, 11.96], [-7.55, 3.38, 12.09], [-8.81, 5.2, 12.23], [-9.38, 0.69, 12.31], [-6.29, 5.09, 12.34], [-8.81, 3.04, 13.75], [-6.86, 0.19, 13.78], [-6.29, 2.92, 13.86], [-10.07, 4.74, 14.0], [-10.07, 1.25, 14.13], [-9.38, 6.54, 14.64], [-6.86, 5.05, 15.07], [-7.55, 3.11, 15.58], [-7.55, 6.85, 15.7], [-8.81, 1.43, 15.85], [-9.38, 4.16, 15.92], [-6.29, 1.32, 15.96], [-8.81, 6.51, 17.37], [-6.86, 3.67, 17.4], [-6.29, 6.39, 17.48], [-10.07, 0.98, 17.62], [-10.07, 4.72, 17.75], [-9.38, 2.78, 18.24], [-6.87, 1.28, 18.68], [-7.54, 6.57, 19.19], [-7.52, 3.1, 19.28], [-8.82, 4.91, 19.48], [-9.36, 0.38, 19.53], [-6.3, 4.79, 19.61], [-8.81, 2.72, 20.91], [-6.85, 7.08, 21.05], [-6.29, 2.62, 21.08], [-0.01, 4.43, 21.29], [-0.05, 1.0, 21.31], [-9.49, 6.28, 21.88], [-6.76, 4.74, 22.59], [-7.66, 2.74, 22.64], [-7.77, 6.58, 22.9], [-8.89, 1.16, 22.93], [-9.21, 3.91, 23.07], [-6.45, 1.04, 23.28], [-3.42, 5.29, 44.17], [-1.73, 0.24, 44.62], [-1.73, 3.9, 43.82], [-3.41, 2.34, 43.66], [-1.73, 3.84, 41.65], [-3.41, 6.06, 41.42], [-3.41, 2.33, 41.33], [-1.73, 0.91, 40.95], [-3.41, 2.42, 38.99], [-1.73, 4.57, 38.67], [-1.73, 0.95, 38.67], [-3.41, 6.71, 38.36], [-1.73, 0.92, 36.36], [-3.41, 3.07, 36.04], [-3.41, 6.69, 36.04], [-1.73, 5.21, 35.73], [-3.41, 6.66, 33.72], [-1.73, 1.57, 33.41], [-1.73, 5.19, 33.41], [-3.41, 3.71, 33.1], [-1.73, 5.16, 31.09], [-3.41, 0.06, 30.78], [-3.41, 3.68, 30.78], [-1.73, 2.21, 30.47], [-3.39, 3.72, 28.49], [-1.71, 5.88, 28.11], [-1.71, 2.26, 28.09], [-3.37, 0.79, 27.85], [-1.76, 2.34, 25.73], [-0.11, 4.57, 25.32], [-0.06, 1.03, 25.14], [-1.91, 6.62, 24.85], [-6.77, 5.29, 44.17], [-5.09, 0.24, 44.62], [-5.09, 3.9, 43.82], [-6.77, 2.34, 43.66], [-5.09, 3.84, 41.65], [-6.77, 6.06, 41.42], [-6.77, 2.33, 41.33], [-5.09, 0.91, 40.95], [-6.77, 2.42, 38.99], [-5.09, 4.57, 38.67], [-5.09, 0.95, 38.67], [-6.77, 6.71, 38.36], [-5.09, 0.92, 36.36], [-6.77, 3.07, 36.04], [-6.77, 6.69, 36.04], [-5.09, 5.21, 35.73], [-6.77, 6.66, 33.72], [-5.09, 1.57, 33.41], [-5.09, 5.19, 33.41], [-6.77, 3.71, 33.1], [-5.09, 5.16, 31.09], [-6.77, 0.06, 30.78], [-6.77, 3.68, 30.78], [-5.09, 2.21, 30.47], [-6.79, 3.72, 28.48], [-5.1, 5.89, 28.26], [-5.1, 2.26, 28.22], [-6.82, 0.79, 27.89], [-5.11, 2.29, 25.99], [-3.47, 4.46, 25.64], [-3.51, 0.85, 25.61], [-5.09, 6.61, 25.65], [-0.06, 5.29, 44.17], [-8.45, 0.24, 44.62], [-8.45, 3.9, 43.82], [-0.06, 2.34, 43.66], [-8.45, 3.84, 41.65], [-0.05, 6.06, 41.42], [-0.06, 2.33, 41.33], [-8.45, 0.91, 40.95], [-0.05, 2.42, 38.99], [-8.45, 4.57, 38.67], [-8.45, 0.95, 38.67], [-0.05, 6.71, 38.36], [-8.45, 0.92, 36.36], [-0.05, 3.07, 36.04], [-0.05, 6.69, 36.04], [-8.45, 5.21, 35.73], [-0.05, 6.66, 33.72], [-8.45, 1.57, 33.41], [-8.45, 5.19, 33.41], [-0.05, 3.71, 33.1], [-8.45, 5.16, 31.09], [-0.05, 0.06, 30.78], [-0.05, 3.68, 30.78], [-8.45, 2.21, 30.47], [-0.06, 3.73, 28.48], [-8.45, 5.84, 28.0], [-8.47, 2.27, 28.08], [-0.06, 0.79, 27.52], [-8.42, 2.31, 25.74], [-6.6, 4.39, 25.39], [-6.69, 0.81, 25.63], [-8.3, 6.59, 24.85]], "largest_force_eV_per_A": 0.01}, "notes_on_the_results": {"warnings": ["In the slab of RbDyO₂, the elements' potentials have shifted from the bulk's by amounts that differ by 0.33 eV, and their mean places its edges."]}, "run_times": ["structure search with the learned potential PET-MAD and D3 (216 atoms): 401 s on 16 vCPUs (Intel Xeon).", "r²SCAN+rVV10 potentials and edges of a bulk crystal in our DFT code, 2 runs (4 to 12 atoms): 6 to 10 s each on 16 vCPUs (AMD EPYC, Intel Xeon).", "HSE06 band edges of a bulk crystal in our DFT code (12 atoms): 11 s on 16 vCPUs (AMD EPYC).", "HSE06 band edges of a bulk crystal in our DFT code (4 atoms): 16 s on 16 vCPUs (AMD EPYC).", "r²SCAN+rVV10 relaxation of a slab in our DFT code, 5 runs (96 to 216 atoms): 95 to 1,210 s each on 16 vCPUs (AMD EPYC, Intel Xeon).", "r²SCAN+rVV10 single point of a slab in our DFT code, 5 runs (96 to 216 atoms): 118 to 530 s each on 16 vCPUs (Intel Xeon)."]}